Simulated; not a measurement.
{"reaction": "Ir(C2H4)Cp + HI → IrH(C2H4)CpI", "what": "Oxidative addition in the gas: the metal inserts into the I–H bond of HI.", "abbreviations": {"Cp": "cyclopentadienyl, C5H5"}, "about": "One reaction of two uncharged molecules in the gas. The first is a precursor for atomic layer or chemical vapour deposition, a fragment of one or the product of its earlier exchanges, and the other a co-reactant, etchant, by-product or radical that it may meet. Such reactions run where doses overlap, and are only analogues of those on a surface. The reaction was listed by rule, so the same pair may react faster in another way, and its molecules may never have been made. Each is taken as a monomer, though some, such as BH3 and many of Al's, dimerise. Formulas show which atoms are joined, and no multiple bonds.", "method": {"program": "PySCF 2.15.1, in Gaussian basis sets with density fitting. Elements beyond Kr have scalar-relativistic core potentials, and lighter ones no relativity.", "search": "The learned potential OrbMol-v2 searched each molecule's shapes, conformers and spins. It sought the path from random guesses with the bonds half made, and by drawing the free molecules together, and followed each saddle down on both sides. Isomers of one complex are taken to interconvert freely.", "structures": "The lowest few forms of each molecule and the lowest path's saddles were relaxed in ωB97X-D3(BJ), in def2-TZVP with def2-SVP on C and H. So were that path's intermediates, and the reactants' complex and the deepest one where the potential binds them by over 34 kJ/mol, in one whole spin. That functional also gave the harmonic vibrations (by finite differences), the dipoles, the Mayer bond orders and the Hirshfeld charges, whose free atoms are spherical, spin-restricted Hartree–Fock ones.", "energies": "Single points on those structures in def2-TZVPD, with no counterpoise correction. ωB97M-V is the main method, and each molecule has the spin that is lowest in it. Open shells are unrestricted, and so is a singlet saddle, pair's complex or molecule with a partly filled d shell, where ωB97X-D3(BJ) finds that lower. Those states were tested for stability only in that functional, from which the others start. The d⁰ molecules of Cr, Ru and Os were tested too, unless a doubt says otherwise, but are taken as open shells only where all four functionals prefer that by 8 kJ/mol or more, since exact exchange favours it. Other singlet molecules are restricted and untested. r²SCAN has no exact exchange, and usually puts barriers too low. Spin–orbit coupling is left out, but for the levels of free O, OH and halogen atoms, which are from separate first-order PBE0 runs in our DFT code.", "CCSD(T)": "On restricted Hartree–Fock orbitals with a frozen core, in def2-TZVPP, plus MP2's change on going to def2-QZVPP. It isn't extrapolated to a complete basis. Transition metals' outer s and p shells, and the d shells of Ga to Br and In to I, are correlated in these valence bases with no counterpoise correction, which overbinds their saddles and complexes (by up to 26 kJ/mol, or 39%, in a few tests in MP2).", "thermal_terms": "Ideal gases at 1 bar, of rigid rotors with unscaled harmonic vibrations, each in one conformer. The entropy of modes under about 100 cm⁻¹ is damped by Grimme's formula. All the methods share these terms.", "rates": "Transition-state theory from the free reactants over each saddle, with Eckart's tunnelling. That is in series with their meeting, as hard spheres 5 Å across, and with the products' parting, by detailed balance with such a meeting (or for a single product, with its falling apart at kT/h). They're forward rates, in the limit of high pressure, with any complex in a steady state. An error of 10 kJ/mol changes one eightfold at 300 °C. The shared entropies' error can be tenfold too, and isn't in the spread."}, "known_errors": ["Against measurements on small molecules, ωB97M-V missed three of our five marks. Its reaction enthalpies are off by 7 kJ/mol on average (8%) in 27 cases with no transition metal, which passed, and by 20 (24%) in 14 with one, which missed. Its 16 rates of abstraction are off threefold on average, which passed. Its 12 other rates are off twentyfold, and their changes between like cases by 106%, which missed. The worst are its only two of transition metals: Ti(NMe2)4 with NH3 is ten million times too slow, for no known reason, and Fe(CO)4 with H2, which changes spin, 20,000 times too fast. Its 20 activation energies are off by 7 kJ/mol (42%), which missed. In that order CCSD(T), which lacks that Ti case, is off by 6%, 16%, elevenfold, eightfold and 21%. Four more cases have no calculated rate. Nearly all the rates are of silanes and germanes, and none is of Mo, W, Ru, Rh or Ir, nor of an exchange between centres, a silylation, an addition to an oxo or a transfer of O.", "In 47 random cases with a rate, most of them small, a separate search from other random starts gave one over ten times higher in 1 (2%), by 300,000 times, and over ten times lower in 2.", "DFT refines only the potential's lowest saddle for a stage, unless that fails. "], "molecules": {"Ir(C2H4)Cp": {"spin": "singlet", "charges_e": ["Ir +0.16"], "dipole_D": 1.53, "symmetry_number": 1}, "HI": {"spin": "singlet", "reacting_bonds": ["I–H 1.61 Å, order 0.99"], "charges_e": ["I -0.06"], "dipole_D": 0.51, "symmetry_number": 1}, "IrH(C2H4)CpI": {"spin": "singlet", "reacting_bonds": ["Ir–I 2.62 Å, order 0.81", "Ir–H 1.57 Å, order 0.83"], "charges_e": ["Ir +0.16"], "dipole_D": 5.75, "symmetry_number": 1}}, "the_parted_bond_in_the_product": "I–H 2.77 Å, order 0.04", "reaction_enthalpy_at_298_K_kJ_mol": {"ωB97M-V": -231.0, "PW6B95-D3(BJ)": -222.8, "PBE0-D3(BJ)": -232.9, "r²SCAN-D4": -233.5, "CCSD(T)": -239.8, "range": "17.0 kJ/mol, 7% of their mean size", "signs": "agree"}, "of_which_zero_point_kJ_mol": 18.4, "reaction_entropy_at_298_K_J_mol_K": -153.0, "ωB97M-V_reaction_free_energy_at_1_bar_kJ_mol": {"100 °C": -173.6, "200 °C": -157.9, "300 °C": -142.2, "400 °C": -126.4}, "paths": [{"whole_spin": "singlet", "tries": 88, "path": "The lowest found. A lower one may exist.", "stages": [{"no_barrier": "On the potential the free reactants can fall together into the product with no barrier. ωB97X-D3(BJ) single points at 25 places on that approach, from +6 to -268 kJ/mol over those molecules in their lowest spins, show none over 4 kJ/mol, though one between two of them wouldn't show, and that functional and basis tend to bind more than ωB97M-V does."}], "lowest_complexes_found": [{"what": "the reactants' complex", "enthalpy_over_the_free_reactants_at_298_K_kJ_mol": {"ωB97M-V": -78.8, "PW6B95-D3(BJ)": -75.9, "PBE0-D3(BJ)": -83.4, "r²SCAN-D4": -76.8, "range": "7.5 kJ/mol, 10% of their mean size", "signs": "agree"}, "entropy_at_298_K_J_mol_K": -145.0, "parting": ["I–H 1.63 Å, order 0.93"], "forming": ["Ir–I 2.56 Å, order 0.64", "Ir–H 3.39 Å, order 0.02"], "charge_on_the_first_reactants_atoms_e": -0.2}]}], "rates": {"no_saddle": "The methods enter only by the reaction's free energy, so their agreement says nothing of the rate's error.", "°C": [100, 200, 300, 400], "log10_rate_constant_cm3_per_molecule_and_s": {"hard spheres": [-9.6, -9.6, -9.5, -9.5]}, "ωB97M-V_log10_chance_per_collision": [0.0, 0.0, 0.0, 0.0], "ωB97M-V_limited_at_300_°C_by": "the reactants' meeting, so this is only a ceiling, and the need to line up can make the real rate far lower"}, "doubts": ["A single product has to lose its energy in collisions, so at a reactor's low pressure the rate can be far lower, or the product may fall apart in another way."], "run_times": ["search over shapes, conformers and spins, with the learned potential OrbMol-v2, 3 runs (2 to 19 atoms): 7 to 107 s each on 4 vCPUs (AMD EPYC, Intel Xeon).", "ωB97X-D3(BJ) relaxations and vibrations, and single points in four functionals, in PySCF, 2 runs (17 to 19 atoms): 1,036 to 2,674 s each on 8 vCPUs (AMD EPYC).", "ωB97X-D3(BJ) relaxations and vibrations, and single points in four functionals, in PySCF (2 atoms): 11 s on 4 vCPUs (AMD EPYC).", "search for a reaction's path, with the learned potential OrbMol-v2 (19 atoms): 404 s on 16 vCPUs (AMD EPYC).", "ωB97X-D3(BJ) single points along a path, in PySCF (19 atoms): 1,298 s on 8 vCPUs (AMD EPYC).", "ωB97X-D3(BJ) relaxation of a complex, its vibrations, and single points in four functionals, in PySCF (19 atoms): 2,830 s on 8 vCPUs (AMD EPYC).", "CCSD(T) in a triple-zeta basis, and MP2 in that and a quadruple-zeta one, in PySCF, 2 runs (17 to 19 atoms): 3,228 to 8,352 s each on 32 vCPUs (AMD EPYC).", "CCSD(T) in a triple-zeta basis, and MP2 in that and a quadruple-zeta one, in PySCF (2 atoms): 5 s on 4 vCPUs (AMD EPYC)."]}